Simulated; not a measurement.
{"formula": "TlGaSiO4", "space_group": "P31c", "property": "band gap", "method": {"name": "HSE06, without phonons or spin–orbit coupling, but for the values that name the coupling", "program": "dft", "known_error": "In our tests on 56 compounds of Tl, Pb or Bi, HSE06 without spin–orbit coupling missed the measured gap by 0.5 eV on average, and was usually too wide."}, "notes": ["HSE06's band edges were sought on its k-mesh, at points where the ground state's bands lie at or near their edges, and where its own levels pointed to a narrower gap. So a place that symmetry doesn't fix is usually taken from those bands, and is only rough.", "The change that spin–orbit coupling makes to the gap is from HSE06 made self-consistent with it.", "In our tests on 16 gaps under 4 eV, HSE06 with the coupling was 0.2 eV narrower than measured on average, and it can be 1 eV narrower in an ionic crystal.", "Coordinates of k are in the reciprocal axes of the conventional cell."], "structure": {"cell": {"a": 5.263, "c": 8.989}, "sites": [["Tl", "2a", 0, 0, 0], ["Ga", "2b", "1/3", "2/3", 0.2004], ["Si", "2b", "1/3", "2/3", 0.8173], ["O", "2b", "1/3", "2/3", 0.9976], ["O", "6c", 0.0238, 0.3933, 0.7598]], "relaxed_in": "r²SCAN", "starting_structure": "a guess, made by putting other elements into another crystal's structure, and relaxing or resizing it with learned potentials"}, "values": {"band_gap_eV": 5.3, "gap_type": "indirect", "valence_top_at": "near k = (0.34, 0.33, 0.11)", "conduction_bottom_at": "M", "least_direct_gap_eV": 5.37, "least_direct_gap_at": "M", "band_gap_with_spin_orbit_eV": 5.1, "least_direct_gap_with_spin_orbit_eV": 5.17}, "ground_state": {"method": "r²SCAN", "program": "dft", "energy_above_hull_meV_per_atom": 0, "band_gap_eV": 4.44, "band_gap_with_spin_orbit_eV": 4.24, "magnetic_order": "none"}, "run_times": {"this_property": ["HSE06 single point with band energies, 2 runs (14 atoms, bands at 1 k-point): 11 s (32 k-points) and 22 s (24 k-points) on 16 vCPUs.", "HSE06+SOC single point with band energies (14 atoms, 32 k-points, bands at 1 k-point): 4.0 min on 16 vCPUs (Intel Xeon).", "Together these used 73 vCPU-minutes."]}}